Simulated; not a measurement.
{"formula": "Sr6Ga2RuO12", "space_group": "C2/m", "property": "a calculation that gave no result", "of": {"calculation": "the phonons' Boltzmann equation", "settings": {"functional": "r2SCAN", "temperature": 300, "grain": 100}}, "method": {"name": "the phonons' Boltzmann equation, for the crystal as relaxed in r²SCAN", "program": "dft"}, "notes": ["The remaining notes are on the crystal's structure and ground state.", "r²SCAN can choose the wrong magnetic order, or give one to a crystal that really has none."], "caution": "Some of these results are doubtful; see the notes after them.", "structure": {"cell": {"a": 16.57, "b": 5.521, "c": 6.813, "beta": 113.8}, "sites": [["Sr", "4i", 0.1244, 0, 0.7182], ["Sr", "4i", 0.2196, 0, 0.2877], ["Sr", "4i", 0.4522, 0, 0.7078], ["Ga", "4i", 0.3301, 0, 0.999], ["Ru", "2a", 0, 0, 0], ["O", "4e", 0.25, 0.25, 0], ["O", "4i", 0.0522, 0, 0.3137], ["O", "4i", 0.2855, 0, 0.6819], ["O", "4i", 0.3907, 0, 0.3169], ["O", "8j", 0.0808, 0.2445, 0.9995]], "relaxed_in": "r²SCAN", "starting_structure": "a guess, made by putting other elements into another crystal's structure, and relaxing or resizing it with learned potentials"}, "ground_state": {"method": "r²SCAN", "program": "dft", "energy_above_hull_meV_per_atom": 17, "magnetic_order": "antiferromagnetic"}, "notes_on_the_results": {"notes": ["Those differ slightly, which adds to the error of any difference between the runs, and can by itself fail a check.", "The conductivity isn't settled, since the fitted force constants miss the cubic forces by 30.7%, where the limit is 25%. That is a failure of the fit, which in a magnet or a metal can come of the electrons changing their state as the atoms move.", "The remaining notes are on the crystal's structure and ground state.", "In its magnetic order, a distortion strains the crystal by up to 0.7% and shifts atoms by up to 0.04 Å, which is averaged out in the structure that is given.", "Without a U, the gap in r²SCAN of a compound with moments on an open d shell can be several times too narrow.", "The ground state leaves out spin–orbit coupling, which is strong on Ru, and can change or remove the moments, and with them the order and any gap."]}, "run_times": {"this_calculation": ["Drawing of randomly displaced supercells: 3 s on 4 vCPUs (AMD EPYC).", "r²SCAN single point, 6 runs (spin-polarised): from 36 min (168 atoms, 18 k-points) to 4.0 h (210 atoms, 18 k-points) on 32 vCPUs, summing to 10 h.", "r²SCAN single point, 7 runs (spin-polarised): from 35 min (126 atoms, 18 k-points) to 2.5 h (210 atoms, 9 k-points) on 16 vCPUs (AMD EPYC), summing to 7.4 h.", "r²SCAN single point, 26 runs (spin-polarised): from 4.5 min (126 atoms, 18 k-points) to 23 min (210 atoms, 18 k-points) on 16 vCPUs, summing to 4.1 h.", "r²SCAN single point (210 atoms, 24 k-points, spin-polarised): 15 min on 32 vCPUs (AMD EPYC).", "r²SCAN single point, with its SCF unconverged (210 atoms, 12 k-points, spin-polarised): 2.9 h on 32 vCPUs (AMD EPYC).", "r²SCAN single point, out of memory (210 atoms, 12 k-points, spin-polarised): 2 s on 32 vCPUs (Intel Xeon).", "phono3py, harmonic phonons, after a fit of force constants to given forces (21 atoms, 294 q-points): 2.5 min on 16 vCPUs (AMD EPYC).", "Together these used 615 vCPU-hours."]}}